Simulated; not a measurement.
{"property": "nucleation of a metal on a surface: a small cluster, flat against heaped", "metal": "Co", "atoms": 2, "substrate": "monolayer h-BN", "series": ["Co clusters on monolayer h-BN, by the number of atoms", "Clusters of 2 atoms on monolayer h-BN, by the metal", "Clusters of 2 Co atoms, by the substrate"], "slab": "It's one free-standing layer. Its cell has 50 atoms.", "method": "Plane-wave PAW DFT, with a dipole correction, a 2×2 k-mesh and 0.03 eV of Gaussian smearing, from which the energies are extrapolated to none. r²SCAN+rVV10 (cutoff 510 eV) chose the structures. PBEsol (510 eV) and rev-vdW-DF2 (510 eV) relaxed those again wherever they give a value, with no wider search. Each of these has its own lattice constant. HSE06+D3(BJ) (510 eV) gives single points on r²SCAN+rVV10's structures. In the DFT code each final energy had a search for lower electronic states with collinear spins, which doesn't try every magnetic order. There is no spin–orbit, zero-point or thermal term, and no vibrations were calculated. The free atom is in each method's lowest state, which needn't be the real atom's.", "search": "The learned potentials PET-MAD-S v1.6.0 and PET-OMat-S v1.0.0 (with D3) and a third one relaxed 350 random, grown and altered starts, and any that split or came within 4.3 Å of its periodic image was dropped. r²SCAN+rVV10 at 450 eV on a 1×1 k-mesh shifted off Γ began to relax 11 of their low structures, and went on with 7, of which 3 had the full settings. A potential also chose some of the relaxations' steps, but every structure here ends on DFT's own forces (at most 0.06 eV/Å, or 0.08 in the other relaxed methods).", "definitions": "A cluster is heaped if an atom sits on top of others, or stands over 1.2 Å above one and clearly further from the slab, so an upright one counts. Any other is called flat, and can be tilted, puckered or even three-dimensional. Either may be a saddle. One under which a bond of the slab has parted counts apart, as reacted. Reactions, alloying and defects weren't searched for. But for their difference, the energies are of the lower of flat and heaped, and a positive binding is a gain.", "known_errors": "This method missed our own marks against measurements. In r²SCAN+rVV10, dimers' binding on metals had a median error of 47% (0.09 eV; always guessing the measured median gives 34%), too strong in 6 of 14, with the right sign in 10 of 11 changes over 0.1 eV. Lone atoms' binding, nearly all on metals, had a median error of 26% (0.53 eV; always guessing the measured median gives 15%), too strong in 21 of 26, with the right sign in 48 of 62 changes over 0.1 eV. Whether the flat cluster of six is the lower gave the observed wetting in 50 of 59 pairs, and wrongly said 'wets' in 9 and 'does not wet' in 0, while guessing that metals alone are wetted gets 50. No nitride, silica or passivated face was among these. A search of twice the effort from another seed, on 25 random pairs of this sort, ended over 0.1 eV lower for 8 of 129 structures and as much higher for 1 (by at most 1.2 eV, or 11% of that one's binding against free atoms). It found 6 forms that the first hadn't, and missed 3. With a denser mesh (and a metal one layer thicker) or a wider sheet, the binding per atom of 12 clusters of four against free atoms moved by at most 0.09 eV (2%). Heaped less flat moved by at most 0.11 eV (10% of its mean size), but for one case whose new search missed the lowest heap, by 2.0 eV.", "energies_eV": {"heaped less flat, for the whole cluster (positive if flat is lower)": {"r²SCAN+rVV10": -0.42, "PBEsol": -0.29, "HSE06+D3(BJ)": -0.37}, "binding per atom, against lone adatoms": {"r²SCAN+rVV10": 0.85, "HSE06+D3(BJ)": 0.86}, "binding of the last atom, against a lone adatom": {"r²SCAN+rVV10": 1.7, "HSE06+D3(BJ)": 1.72}, "energy per atom over the bulk metal": {"r²SCAN+rVV10": 3.29, "PBEsol": 3.65, "rev-vdW-DF2": 3.35}, "binding per atom, against free atoms": {"r²SCAN+rVV10": 1.6, "PBEsol": 2.17, "rev-vdW-DF2": 1.82, "HSE06+D3(BJ)": 1.04}}, "agreement_on_the_sign": {"heaped less flat, for the whole cluster (positive if flat is lower)": "all 3 methods agree", "binding per atom, against lone adatoms": "all 4 methods agree"}, "changes_of_form": ["In rev-vdW-DF2 the flat cluster became heaped."], "structures_in_r²SCAN+rVV10": {"surface_cell_ang": [[12.5, 0.0], [6.25, 10.82]], "flat": {"shape": "a line", "raised_atoms": 0, "distances_between_neighbours_ang": [2.19], "each_atom's_nearest_in_the_slab_ang": ["N 2.38, B 2.62, B 2.70", "N 2.14, B 2.20"], "heights_over_the_clean_slab's_highest_atom_but_H_ang": [2.38, 2.16], "largest_move_of_a_slab_atom_but_H_ang": 0.2, "bader_charge_e": 0.2, "atoms'_Hirshfeld_moments_muB": [2.1, 1.9], "moment_of_the_cell_muB": 4.0, "highest_filled_and_lowest_empty_level_on_the_mesh_from_the_vacuum_eV": [-4.03, -2.7], "binding_within_the_cluster_lifted_off_and_frozen_eV": 2.01, "binding_of_that_frozen_cluster_to_the_slab_eV": 0.77, "distance_to_its_periodic_image_ang": 10.3, "atoms_from_its_middle_ang": ["Co 0.54 0.95 0.11", "Co -0.54 -0.95 -0.11"], "nearest_slab_atoms_ang": ["N -0.59 -1.43 -2.19", "B -0.59 0.04 -2.08", "N 0.68 0.76 -2.26", "B 0.67 2.20 -2.27", "B 0.68 -2.15 -2.24", "B -1.85 -2.15 -2.24", "B 1.93 0.03 -2.27", "N -1.84 0.75 -2.25", "N -0.58 2.92 -2.25", "N 1.92 -1.42 -2.28", "N -3.09 -1.42 -2.25", "N 1.92 2.92 -2.28"]}, "heaped": {"shape": "a line", "raised_atoms": 1, "distances_between_neighbours_ang": [2.17], "each_atom's_nearest_in_the_slab_ang": ["B 4.14", "B 2.26, B 2.27, N 2.27, N 2.27, N 2.27, B 2.27"], "heights_over_the_clean_slab's_highest_atom_but_H_ang": [3.87, 1.7], "largest_move_of_a_slab_atom_but_H_ang": 0.06, "bader_charge_e": 0.14, "atoms'_Hirshfeld_moments_muB": [2.3, 1.7], "moment_of_the_cell_muB": 4.0, "highest_filled_and_lowest_empty_level_on_the_mesh_from_the_vacuum_eV": [-3.88, -1.92], "binding_within_the_cluster_lifted_off_and_frozen_eV": 2.01, "binding_of_that_frozen_cluster_to_the_slab_eV": 1.19, "distance_to_its_periodic_image_ang": 12.5, "atoms_from_its_middle_ang": ["Co -0.02 0.05 1.08", "Co 0.02 -0.05 -1.08"], "nearest_slab_atoms_ang": ["B -1.25 0.68 -2.81", "B 1.29 0.68 -2.82", "N -1.23 -0.77 -2.84", "N 1.27 -0.77 -2.83", "N 0.02 1.39 -2.84", "B 0.02 -1.51 -2.82", "B -2.49 -1.50 -2.78", "B 0.02 2.85 -2.79", "B 2.53 -1.50 -2.78", "N -2.49 1.40 -2.82", "N 2.53 1.40 -2.82", "N 0.02 -2.95 -2.82"]}}, "states_in_HSE06+D3(BJ)": {"flat": {"moment_of_the_cell_muB": 4.0, "highest_filled_and_lowest_empty_level_on_the_mesh_from_the_vacuum_eV": [-4.44, -2.27]}, "heaped": {"moment_of_the_cell_muB": 4.0, "highest_filled_and_lowest_empty_level_on_the_mesh_from_the_vacuum_eV": [-4.56, -1.47]}, "clean slab": {"band_edges_from_the_vacuum_on_a_3x3_mesh_through_Gamma_eV": [-6.57, -0.9]}, "D3's_part_of_heaped_less_flat_which_can_jump_with_coordination_eV": 0.1}, "lone_adatom": {"binding_against_the_free_atom_eV": {"r²SCAN+rVV10": 0.75, "PBEsol": 0.9, "HSE06+D3(BJ)": 0.17}, "in_r²SCAN+rVV10": {"each_atom's_nearest_in_the_slab_ang": ["B 2.33, N 2.34, B 2.34, N 2.34, B 2.34, N 2.35"], "heights_over_the_clean_slab's_highest_atom_but_H_ang": [1.82], "largest_move_of_a_slab_atom_but_H_ang": 0.03, "bader_charge_e": 0.12, "atoms'_Hirshfeld_moments_muB": [2.8], "moment_of_the_cell_muB": 3.0, "highest_filled_and_lowest_empty_level_on_the_mesh_from_the_vacuum_eV": [-4.1, -2.24]}}, "free_atom's_unpaired_electrons": {"r²SCAN+rVV10": 3.0, "PBEsol": 3.0, "rev-vdW-DF2": 3.0, "HSE06+D3(BJ)": 3.0}, "bulk_metal_cohesive_energy_eV": {"r²SCAN+rVV10": 4.89, "PBEsol": 5.82, "rev-vdW-DF2": 5.17}, "fcc_Co_over_the_hcp_that_is_the_reference_eV": {"r²SCAN+rVV10": -0.04, "PBEsol": 0.02, "rev-vdW-DF2": 0.02}, "clean_slab_in_r²SCAN+rVV10": {"band_edges_from_the_vacuum_on_a_3x3_mesh_through_Gamma_eV": [-6.04, -0.84]}, "run_times": ["relaxations with a learned potential, and not DFT, 5 runs (51 to 52 atoms): 1 to 11 s each on one shared H100.", "search for a cluster's structures on the learned potential PET-MAD-S v1.6.0, 2 runs (51 to 52 atoms): 71 to 183 s each on 8 vCPUs (AMD EPYC).", "search for a cluster's structures on the learned potential PET-OMat-S v1.0.0, 2 runs (51 to 52 atoms): 73 to 185 s each on 8 vCPUs (AMD EPYC).", "r²SCAN+rVV10 points of a first look at a cluster (first steps chosen on PET-MAD-S v1.6.0, corrected to them), in the DFT code, 6 runs (51 to 52 atoms): 76 to 289 s each on 8 vCPUs (AMD EPYC, Intel Xeon).", "r²SCAN+rVV10 points of a first look at a cluster (first steps chosen on PET-OMat-S v1.0.0, corrected to them), in the DFT code, 6 runs (51 to 52 atoms): 81 to 177 s each on 8 vCPUs (AMD EPYC, Intel Xeon).", "r²SCAN+rVV10 points of a first look at a cluster, in the DFT code, 7 runs (51 to 52 atoms): 40 to 550 s each on 8 vCPUs (AMD EPYC, Intel Xeon).", "r²SCAN+rVV10 points that relax a cluster (first steps chosen on PET-OMat-S v1.0.0, corrected to them), in the DFT code, 3 runs (52 atoms): 131 to 681 s each on 8 vCPUs (AMD EPYC, Intel Xeon).", "r²SCAN+rVV10 points that relax a cluster (first steps chosen on PET-MAD-S v1.6.0, corrected to them), in the DFT code, 4 runs (52 atoms): 65 to 575 s each on 8 vCPUs (AMD EPYC, Intel Xeon).", "r²SCAN+rVV10 points that relax a cluster, with the search for lower states (first steps chosen on PET-OMat-S v1.0.0, corrected to them), in the DFT code (52 atoms): 324 s on 16 vCPUs (Intel Xeon).", "r²SCAN+rVV10 points that relax a cluster, with the search for lower states (first steps chosen on PET-MAD-S v1.6.0, corrected to them), in the DFT code, 2 runs (52 atoms): 1,246 to 1,261 s each on 16 vCPUs (Intel Xeon).", "PBEsol points that relax a cluster, with the search for lower states (first steps chosen on PET-MAD-S v1.6.0, corrected to them), in the DFT code, 2 runs (52 atoms): 230 to 373 s each on 16 vCPUs (AMD EPYC, Intel Xeon 6975P-C).", "rev-vdW-DF2 points that relax a cluster, with the search for lower states (first steps chosen on PET-MAD-S v1.6.0, corrected to them), in the DFT code, 2 runs (52 atoms): 172 to 912 s each on 16 vCPUs (AMD EPYC, Intel Xeon).", "HSE06+D3(BJ) single point of a cluster on its slab, with the search for lower states, in the DFT code, 2 runs (52 atoms): 657 to 692 s each on 32 vCPUs (AMD EPYC).", "r²SCAN+rVV10 single points of a cluster lifted off its slab, with the search for lower states, in the DFT code, 2 runs (2 atoms): 243 to 343 s each on 8 vCPUs (AMD EPYC).", "r²SCAN+rVV10 scan of a sheet's lattice constant in the DFT code (2 atoms): 7 s on 8 vCPUs (AMD EPYC).", "r²SCAN+rVV10 relaxation of a clean slab (50 atoms): 45 s on 16 vCPUs (AMD EPYC).", "test of whether clusters break a slab's bonds, on the learned potential PET-MAD-S v1.6.0 (54 atoms): 226 s on 4 vCPUs (AMD EPYC).", "test of whether clusters break a slab's bonds, on the learned potential PET-OMat-S v1.0.0 (54 atoms): 181 s on 4 vCPUs (AMD EPYC).", "drawing of a cluster's random starts, 14 runs (51 to 56 atoms): 2 to 3 s each on 4 vCPUs (AMD EPYC).", "r²SCAN+rVV10 points that relax a cluster, in the DFT code, 4 runs (51 atoms): 224 to 357 s each on 8 vCPUs (AMD EPYC).", "r²SCAN+rVV10 points that relax a cluster, with the search for lower states, in the DFT code (51 atoms): 167 s on 16 vCPUs (Intel Xeon).", "PBEsol scan of a sheet's lattice constant in the DFT code (2 atoms): 7 s on 8 vCPUs (AMD EPYC).", "PBEsol relaxation of a clean slab, 2 runs (50 atoms): 6 to 28 s each on 16 vCPUs (AMD EPYC).", "PBEsol points that relax a cluster, with the search for lower states, in the DFT code (51 atoms): 96 s on 16 vCPUs (Intel Xeon).", "rev-vdW-DF2 scan of a sheet's lattice constant in the DFT code (2 atoms): 8 s on 8 vCPUs (AMD EPYC).", "rev-vdW-DF2 relaxation of a clean slab, 2 runs (50 atoms): 8 to 46 s each on 16 vCPUs (AMD EPYC).", "rev-vdW-DF2 points that relax a cluster, with the search for lower states, in the DFT code (51 atoms): 56 s on 16 vCPUs (AMD EPYC).", "HSE06+D3(BJ) single point of a cluster on its slab, with the search for lower states, in the DFT code (51 atoms): 21 s on one H200.", "r²SCAN+rVV10 single point of a clean slab, with the search for lower states, in the DFT code (50 atoms): 43 s on 16 vCPUs (AMD EPYC).", "r²SCAN+rVV10 states of a free atom in the DFT code (1 atoms): 152 s on 8 vCPUs (AMD EPYC).", "r²SCAN+rVV10 relaxation of a bulk metal in the DFT code, 2 runs (1 to 2 atoms): 13 to 14 s each on 8 vCPUs (AMD EPYC).", "r²SCAN+rVV10 single point of a clean slab, for its band edges, in the DFT code (50 atoms): 10 s on one H200.", "PBEsol single point of a clean slab, with the search for lower states, in the DFT code (50 atoms): 32 s on 16 vCPUs (AMD EPYC).", "PBEsol states of a free atom in the DFT code (1 atoms): 52 s on 8 vCPUs (AMD EPYC).", "PBEsol relaxation of a bulk metal in the DFT code, 2 runs (1 to 2 atoms): 7 to 13 s each on 8 vCPUs (AMD EPYC).", "rev-vdW-DF2 single point of a clean slab, with the search for lower states, in the DFT code (50 atoms): 36 s on 16 vCPUs (AMD EPYC).", "rev-vdW-DF2 states of a free atom in the DFT code (1 atoms): 67 s on 8 vCPUs (AMD EPYC).", "rev-vdW-DF2 relaxation of a bulk metal in the DFT code, 2 runs (1 to 2 atoms): 10 to 15 s each on 8 vCPUs (AMD EPYC).", "HSE06+D3(BJ) single point of a clean slab, with the search for lower states, in the DFT code (50 atoms): 21 s on one H100.", "HSE06+D3(BJ) states of a free atom in the DFT code (1 atoms): 136 s on 8 vCPUs (AMD EPYC).", "HSE06+D3(BJ) single point of a clean slab, for its band edges, in the DFT code (50 atoms): 11 s on one H200."]}